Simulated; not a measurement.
{"property": "segregation of a dopant, solute or vacancy to a planar fault", "host": "RuAl", "host_structure": "B2", "fault": "antiphase boundary on (1 1 0), with a shift of 1/2[1 -1 1]", "guest": "Ga on a site of Ru", "series": ["Guests on sites of Ru at the antiphase boundary on (1 1 0), with a shift of 1/2[1 -1 1] in B2 RuAl"], "definition": "A segregation energy is that of the cell with the guest at a site, less that with it at the reference, 11.6 Å from the fault's middle. A negative one means that the fault binds the guest. As the clean fault relaxed, its two sides moved 0.6 Å sideways from the ideal structure's.", "method": "r²SCAN, with plane waves and PAW, in a fixed periodic cell of 132 sites, in which the faults lie 23 Å apart and the guest 8.4 Å from its images. The learned potential PET-MAD, which knows no charge, relaxed 15 starts, with the guest or its neighbours pushed off each site. r²SCAN relaxed every atom, from each ideal site, keeping each start's symmetry. The plane waves faded out smoothly about a cutoff of 450 eV, with Gaussian smearing of 0.2 eV, and energies are taken to zero width. It was relaxed on 3×3×1 k-points, and its energy is on 9×8×2. The DFT code's search for lower electronic states ran on each final structure, on the coarser mesh, and included magnetic ones. PBEsol and RPBE repeated the main sites as single points on r²SCAN's structures, at 360 and 360 eV. The structures were scaled by 0.998 for PBEsol and 1.013 for RPBE, which brings the pure host to that functional's own volume. There is no spin–orbit coupling, and no vibration or temperature. Neighbours are listed out to 3.15 Å, or to 1.22 times the nearest one's distance if that is more.", "known_errors": "These segregation energies haven't been checked against measurements. Wider or longer cells, or denser k-meshes, moved the energies of ten substitutional solutes in nonmagnetic elemental metals by 0.005 eV (5%) on average, and at most by 0.02. Larger cells weren't tried in compounds. A search with three times the starts and no symmetry changed one of 13 cases drawn at random, none of them an interstitial, by over 0.01 eV. That was Ni in TiN, by 0.06, which can leave its site in several directions. A metal's expansion is an estimate, corrected by the finer mesh's stress and a guessed stiffness, and can differ by 0.05 Å from its relaxed structure's.", "doubts": ["Some of these results are doubtful; see the notes after them."], "segregation_energy_on_the_site_nearest_the_fault's_middle_eV": {"r2SCAN": 0.153, "PBEsol": 0.069, "RPBE": 0.076}, "agreement": "The methods agree on the sign. They span 0.084, or 85% of their mean size.", "lowest_site_near_the_fault": {"height_ang": -5.28, "segregation_energy_eV": {"r2SCAN": -0.005, "PBEsol": -0.012, "RPBE": -0.006}}, "sites": [{"height_ang": -0.97, "segregation_energy_eV": {"r2SCAN": 0.153, "PBEsol": 0.069, "RPBE": 0.076}, "r2SCAN": {"without_the_guest": {"neighbours_ang": "2 Al at 2.578, 2 Al at 2.598, 2 Ru at 2.627, 2 Al at 2.670, 1 Al at 2.761, 2 Ru at 2.983, 1 Ru at 3.026, 1 Ru at 3.058"}, "neighbours_ang": "2 Ru at 2.639, 2 Al at 2.645, 2 Al at 2.711, 2 Al at 2.723, 1 Ru at 2.851, 1 Ru at 2.923, 1 Al at 2.927, 1 Ru at 2.994, 1 Ru at 3.006", "move_off_the_site_ang": 0.1, "bader_charge_e": -0.36, "segregation_on_the_coarser_mesh_eV": 0.225}}, {"height_ang": -3.16, "segregation_energy_eV": {"r2SCAN": 0.407, "PBEsol": 0.339, "RPBE": 0.341}, "r2SCAN": {"without_the_guest": {"neighbours_ang": "2 Al at 2.525, 4 Al at 2.583, 2 Al at 2.588, 3 Ru at 2.983, 1 Ru at 2.998, 1 Ru at 3.026, 1 Ru at 3.058"}, "neighbours_ang": "4 Al at 2.691, 2 Al at 2.708, 2 Al at 2.714, 1 Ru at 2.843, 1 Ru at 2.864, 2 Ru at 2.894, 1 Ru at 2.998, 1 Ru at 3.052", "move_off_the_site_ang": 0.08, "segregation_on_the_coarser_mesh_eV": 0.445}}, {"height_ang": -5.28, "segregation_energy_eV": {"r2SCAN": -0.005, "PBEsol": -0.012, "RPBE": -0.006}, "r2SCAN": {"without_the_guest": {"neighbours_ang": "2 Al at 2.574, 4 Al at 2.580, 2 Al at 2.585, 3 Ru at 2.982, 2 Ru at 2.986, 1 Ru at 2.998"}, "neighbours_ang": "4 Al at 2.712, 2 Al at 2.717, 2 Al at 2.724, 2 Ru at 2.888, 3 Ru at 2.892, 1 Ru at 2.902", "move_off_the_site_ang": 0.01, "segregation_on_the_coarser_mesh_eV": -0.002}}, {"height_ang": -9.5, "segregation_energy_eV": {"r2SCAN": -0.034}, "r2SCAN": {"without_the_guest": {"neighbours_ang": "8 Al at 2.584, 5 Ru at 2.982, 1 Ru at 2.985"}, "neighbours_ang": "2 Al at 2.710, 4 Al at 2.716, 2 Al at 2.721, 2 Ru at 2.888, 1 Ru at 2.891, 2 Ru at 2.898, 1 Ru at 2.903", "move_off_the_site_ang": 0.0, "segregation_on_the_coarser_mesh_eV": -0.046}}, {"height_ang": -11.61, "role": "the reference", "stands_at_eV": 0.0, "r2SCAN": {"without_the_guest": {"neighbours_ang": "8 Al at 2.583, 6 Ru at 2.983"}, "neighbours_ang": "4 Al at 2.711, 4 Al at 2.718, 4 Ru at 2.893, 2 Ru at 2.904", "move_off_the_site_ang": 0.0}}], "relaxation_volume_at_the_reference_from_the_cell's_pressure_r2SCAN_ang3": 2.6, "clean_fault_r2SCAN": {"energy_mJ_per_m2": 610, "expansion_along_the_normal_ang": 0.17, "volume_for_each_site_ang3": 13.37}, "perfect_crystal_r2SCAN": {"space_group": "Pm-3m (221)", "unstrained_cell_to_which_the_indices_refer": {"a_ang": 2.983, "b_ang": 2.983, "c_ang": 2.983, "alpha": 90.0, "beta": 90.0, "gamma": 90.0}, "bulk_modulus_at_fixed_shape_and_sites_GPa": 220}, "structures_r2SCAN": {"about": "The atoms are those nearest the guest, in Å from it, with z along the fault's normal.", "cell_ang": [[0.0, 8.438, 0.0], [-8.95, 0.0, 0.0], [-1.492, 0.559, 23.374]], "at_a_height_of_-0.97_ang": ["Ga 0.000 0.000 0.000", "Ru 1.491 0.450 2.130", "Ru -1.497 0.448 2.127", "Al -1.537 2.150 -0.038", "Al 1.544 2.149 -0.038", "Al -1.567 -2.210 -0.053", "Al 1.576 -2.207 -0.055", "Al -1.551 -0.058 -2.236", "Al 1.557 -0.059 -2.233", "Ru 0.003 2.000 -2.032", "Ru 0.002 -2.117 -2.017", "Al -0.002 -1.654 2.414", "Ru -2.994 -0.042 0.039", "Ru 3.005 -0.040 0.041", "Al -0.004 2.555 2.332", "Al 2.978 -1.656 2.348", "Al -2.983 -1.655 2.348", "Ru -2.983 2.041 -2.107", "Ru 0.005 4.183 0.093", "Ru 2.987 2.042 -2.106", "Ru 0.004 -0.059 -4.231", "Ru -2.984 -2.171 -2.116", "Ru 2.988 -2.171 -2.116", "Al -0.004 0.479 4.372", "Ru 1.482 -3.733 2.192", "Al 2.981 2.571 2.337", "Ru -1.487 -3.732 2.194", "Al -2.984 2.570 2.338"], "at_the_reference": ["Ga 0.000 0.000 0.000", "Al -1.562 2.214 -0.001", "Al 1.562 -2.214 0.001", "Al -1.563 -2.215 0.001", "Al 1.563 2.215 -0.001", "Al -1.564 -0.003 2.221", "Al 1.564 0.003 -2.221", "Al -1.566 0.003 -2.221", "Al 1.566 -0.003 2.221", "Ru 2.891 0.000 0.000", "Ru -2.891 0.000 0.000", "Ru -0.002 -2.045 -2.049", "Ru 0.002 2.045 2.049", "Ru -0.002 2.054 -2.052", "Ru 0.002 -2.054 2.052", "Ru -2.982 2.106 2.113", "Ru 2.982 -2.106 -2.113", "Ru 0.000 -4.219 0.000", "Ru 2.986 2.104 2.112", "Ru -2.986 -2.104 -2.112", "Ru -2.982 -2.113 2.113", "Ru 2.982 2.113 -2.113", "Ru -0.003 0.004 -4.224", "Ru 0.003 -0.004 4.224", "Ru -2.987 2.111 -2.112", "Ru 2.987 -2.111 2.112"]}, "notes_on_the_results": {"doubts": ["The two farthest sites differ by 0.034 eV, or 8% of the largest energy near the fault, so the reference is that uncertain."]}, "run_times": ["r²SCAN relaxation of the perfect crystal, in the DFT code (2 atoms): 15 s on 8 vCPUs (AMD EPYC).", "a search of a boundary's structures on the learned potential PET-MAD (22 atoms): 35 s on 16 vCPUs (Intel Xeon).", "r²SCAN relaxation of a fault, with single points of it and of the perfect crystal, in the DFT code (22 atoms): 581 s on 16 vCPUs (AMD EPYC).", "a search of a guest's sites and forms on the learned potential PET-MAD (132 atoms): 46 s on 16 vCPUs (AMD EPYC).", "r²SCAN runs of the wide cell without a guest, in the DFT code, 2 runs (132 atoms): 329 to 456 s each on 16 vCPUs (AMD EPYC).", "r²SCAN relaxation and single point of a guest at one site, in the DFT code, 5 runs (132 atoms): 881 to 2,167 s each on 16 vCPUs (AMD EPYC, Intel Xeon).", "PBEsol search for the perfect crystal's volume, in the DFT code (2 atoms): 6 s on 8 vCPUs (AMD EPYC).", "PBEsol single points on r²SCAN's structures, in the DFT code, 4 runs (132 atoms): 503 to 684 s each on 16 vCPUs (AMD EPYC, Intel Xeon).", "RPBE search for the perfect crystal's volume, in the DFT code (2 atoms): 9 s on 8 vCPUs (AMD EPYC).", "RPBE single points on r²SCAN's structures, in the DFT code, 4 runs (132 atoms): 413 to 702 s each on 16 vCPUs (AMD EPYC, Intel Xeon)."]}